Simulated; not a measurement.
{"subject": "Diffusion of Rh's own atoms along the Σ9 (221)[1-10] symmetric tilt boundary of Rh (fcc)", "series": ["Solutes and the host's own atoms diffusing along the Σ9 (221)[1-10] symmetric tilt boundary of Rh (fcc), in which the moving element changes", "Diffusion of the host's own atoms along grain boundaries of Rh (fcc), in which the boundary changes", "Diffusion of the host's own atoms along the Σ9 (221)[1-10] symmetric tilt boundary of metals, in which the host changes"], "method": "Plane-wave PAW r²SCAN, at a cutoff of 450 eV, with no spin–orbit coupling, zero-point energy, tunnelling or entropy. The periodic cell has 152 sites and one defect, 9.7 Å from its images. Its size is fixed, as are the atoms at its second boundary, 12.3 Å away. The perfect crystal's cell has 108 sites, and meshes that are about as dense. A learned potential proposed the defect's forms and the hops between them, some of several atoms at once, within about 4.5 Å of the boundary. An optimiser of ours then relaxed on r²SCAN's forces the forms that might be lowest, and the forms and saddles of the lowest routes, aiming at 0.03 eV/Å, on 4 k-points and with a Gaussian smearing of 0.25 eV. Those runs had no spin. Hops in which atoms pass from site to site in a ring round the cell were left out. Each relaxed hop was traced from end to end, in steps that move no atom by more than about 1 Å, so a short one may have no points but its ends and its top. No frequencies were calculated. Each energy is a single point on 28 k-points, with a search for lower electronic states, extrapolated from a smearing of 0.15 eV. There the program solves a few k-points and interpolates to the rest, and the search's trials take a coarser mesh. The other methods are such single points on r²SCAN's deciding structures, on 28 k-points, scaled to their own volume of Rh: PBEsol (360 eV, lengths × 0.9943) and RPBE (360 eV, lengths × 1.0142). Lengths, charges and moments are r²SCAN's. A route is a chain of hops that carries the defect on without end, at least partly along the named direction, and its migration barrier is its highest point over that defect's lowest form. An activation energy adds the cost of forming that defect, with the host's atoms taken from or given to the perfect crystal.", "known_errors": "In random cases without a gap, a second search, twice as hard and on another potential, changed the easiest direction's value by 0.03 eV on average (2% of the mean value), and by over 0.1 eV in 4 of 32, and the other direction's by 0.02 eV on average (1% of the mean value), and by over 0.1 eV in 3 of 32. In tests, mostly of metals' grain boundaries, a new search in a cell of about twice the area changed the easiest direction's value by 0.15 eV on average (8% of the mean value), and by over 0.1 eV in 7 of 12, and the other direction's by 0.13 eV on average (6% of the mean value), and by over 0.1 eV in 3 of 11. One ordered boundary or interface at 0 K isn't a real one, which is more disordered and has many routes.", "lab_check": "This sort missed its lab check, of activation energies in metals. Differences between guests in one metal were off by 0.41 eV, or 148% of their measured size. Differences between metals' self-diffusion were off by 0.50 eV, or 54% of their measured size. Most guests' measurements are of the triple product, which includes segregation, and were compared with the route's top over the guest in the perfect crystal. The median of three of our higher-energy boundaries stood for a polycrystal. Each was taken in its easiest direction, though a real polycrystal needs the harder ones too.", "clean_boundary": {"method": "r²SCAN", "crystal": "fcc", "sigma": 9, "disorientation_deg": 38.94, "energy_J_m2": 1.179, "excess_volume_A": 0.27, "work_of_separation_J_m2": 3.84, "roomiest_hole_radius_A": 2.08, "roomiest_hole_radius_in_the_bulk_A": 1.9, "repeat_in_coincidence_cells": 1, "found_by": "A search of 1,850 trials on interatomic potentials, ranked by the learned PET-MAD, varied the grains' slide, the boundary's number of atoms and its repeat, at the crystal's composition. r²SCAN relaxed the lowest candidates, and this is the lowest of those that ended soundly, or the simplest that ties with it."}, "in_the_perfect_crystal": [{"defect": "the Rh vacancy", "searched": {"PET-MAD": {"starts": 5, "forms": 1, "paths": 1}, "r²SCAN": {"forms": 1, "paths": 1}}, "forms": [{"form": "A", "emptiest_Rh_site_before_it_was_emptied": {"neighbours_A": {"Rh": [2.69, 2.69, 2.69, 2.69, 2.69, 2.69, 2.69, 2.69, 2.69, 2.69, 2.69, 2.69]}, "next_atom_beyond_those_A": 3.8, "Voronoi_volume_A3": 13.7}, "nearest_atom_to_that_site_now_A": 2.64, "over_the_lowest_form_eV": {"r²SCAN": 0.0}}], "formation_energy_eV": {"r²SCAN": 1.81, "PBEsol": 2.05, "RPBE": 1.69}, "main_hops": [{"hop": 1, "between_forms": ["A", "A"], "atoms_that_move_A": [["Rh", 2.6]], "Rh_at_the_top": {"neighbours_A": {"Rh": [2.46, 2.46, 2.46, 2.46, 2.9, 2.9, 2.9, 2.9]}, "next_atom_beyond_those_A": 3.53, "Voronoi_volume_A3": 17.2, "Bader_charge_e": 0.08}, "top_over_its_two_ends_eV": {"r²SCAN": [1.89, 1.89]}, "top_over_the_lowest_form_eV": {"r²SCAN": 1.89}}], "lowest_route_in_any_direction": {"hops_in_a_repeat": 1, "repeat_A": 2.69, "highest_hop": 1, "migration_barrier_eV": {"r²SCAN": 1.89, "PBEsol": 2.03, "RPBE": 1.74}}}, {"defect": "the Rh interstitial", "searched": {"PET-MAD": {"starts": 40, "forms": 3, "paths": 820}, "r²SCAN": {"forms": 3, "paths": 1, "further_tops_looked_at": 4}}, "forms": [{"form": "A", "Rh_atom_farthest_off_a_site": {"neighbours_A": {"Rh": [2.32, 2.32, 2.32, 2.32, 2.32, 2.32]}, "next_atom_beyond_those_A": 3.26, "Voronoi_volume_A3": 12.1, "from_the_nearest_Rh_site_A": 1.9, "Bader_charge_e": -0.0}, "host_atoms_well_off_their_sites": 1, "over_the_lowest_form_eV": {"r²SCAN": 0.0}}, {"form": "B", "Rh_atom_farthest_off_a_site": {"neighbours_A": {"Rh": [2.17, 2.36, 2.36, 2.37, 2.37, 2.73, 2.86, 2.87, 2.88, 2.88]}, "next_atom_beyond_those_A": 3.76, "Voronoi_volume_A3": 12.3, "from_the_nearest_Rh_site_A": 1.09, "Bader_charge_e": -0.01}, "host_atoms_well_off_their_sites": 2, "over_the_lowest_form_eV": {"r²SCAN": 0.24}}], "formation_energy_eV": {"r²SCAN": 6.5, "PBEsol": 7.09, "RPBE": 6.0}, "main_hops": [{"hop": 1, "between_forms": ["B", "A"], "atoms_that_move_A": [["Rh", 0.82]], "Rh_at_the_top": {"neighbours_A": {"Rh": [2.18, 2.33, 2.34, 2.34, 2.35, 2.58]}, "next_atom_beyond_those_A": 2.95, "Voronoi_volume_A3": 12.1, "Bader_charge_e": -0.0}, "top_over_its_two_ends_eV": {"r²SCAN": [0.02, 0.26]}, "top_over_the_lowest_form_eV": {"r²SCAN": 0.26}}], "lowest_route_in_any_direction": {"hops_in_a_repeat": 2, "repeat_A": 3.8, "highest_hop": 1, "migration_barrier_eV": {"r²SCAN": 0.26, "PBEsol": 0.18, "RPBE": 0.2}}}], "at_the_boundary": [{"defect": "the Rh vacancy", "searched": {"PET-MAD": {"starts": 35, "forms": 7, "paths": 26}, "r²SCAN": {"forms": 7, "paths": 2, "further_tops_looked_at": 1}}, "forms": [{"form": "A", "emptiest_Rh_site_before_it_was_emptied": {"height_A": 1.1, "neighbours_A": {"Rh": [2.49, 2.6, 2.6, 2.67, 2.67, 2.69, 2.69, 2.69, 2.76, 2.76]}, "next_atom_beyond_those_A": 3.26, "Voronoi_volume_A3": 14.9}, "nearest_atom_to_that_site_now_A": 2.36, "over_the_lowest_form_eV": {"r²SCAN": 0.0}}, {"form": "B", "emptiest_Rh_site_before_it_was_emptied": {"height_A": 3.01, "neighbours_A": {"Rh": [2.62, 2.67, 2.67, 2.67, 2.68, 2.68, 2.69, 2.69, 2.69, 2.69, 2.7, 2.7]}, "next_atom_beyond_those_A": 3.75, "Voronoi_volume_A3": 13.6}, "nearest_atom_to_that_site_now_A": 2.51, "over_the_lowest_form_eV": {"r²SCAN": 0.08}}, {"form": "C", "emptiest_Rh_site_before_it_was_emptied": {"height_A": 0.55, "neighbours_A": {"Rh": [2.49, 2.6, 2.6, 2.62, 2.64, 2.64, 2.65, 2.65, 2.69, 2.69]}, "next_atom_beyond_those_A": 3.67, "Voronoi_volume_A3": 14.1}, "nearest_atom_to_that_site_now_A": 1.71, "host_atoms_well_off_their_sites": 1, "over_the_lowest_form_eV": {"r²SCAN": 0.08}}, {"form": "D", "emptiest_Rh_site_before_it_was_emptied": {"height_A": 3.61, "neighbours_A": {"Rh": [2.68, 2.68, 2.68, 2.68, 2.69, 2.69, 2.69, 2.69, 2.69, 2.69, 2.72, 2.72]}, "next_atom_beyond_those_A": 3.78, "Voronoi_volume_A3": 13.8}, "nearest_atom_to_that_site_now_A": 2.63, "over_the_lowest_form_eV": {"r²SCAN": 0.29}}, {"form": "E", "emptiest_Rh_site_before_it_was_emptied": {"height_A": 2.37, "neighbours_A": {"Rh": [2.65, 2.65, 2.65, 2.65, 2.67, 2.67, 2.69, 2.69, 2.69, 2.7, 2.7]}, "next_atom_beyond_those_A": 3.75, "Voronoi_volume_A3": 14.4}, "nearest_atom_to_that_site_now_A": 2.6, "over_the_lowest_form_eV": {"r²SCAN": 0.33}}], "formation_energy_eV": {"r²SCAN": 1.44, "PBEsol": 1.61, "RPBE": 1.31}, "main_hops": [{"hop": 1, "between_forms": ["C", "A"], "atoms_that_move_A": [["Rh", 1.58]], "Rh_at_the_top": {"height_A": 0.19, "neighbours_A": {"Rh": [2.62, 2.62, 2.64, 2.64, 2.79, 2.8]}, "next_atom_beyond_those_A": 3.12, "Voronoi_volume_A3": 18.0, "Bader_charge_e": 0.04}, "top_over_its_two_ends_eV": {"r²SCAN": [0.31, 0.39]}, "top_over_the_lowest_form_eV": {"r²SCAN": 0.39}}, {"hop": 2, "between_forms": ["C", "A"], "atoms_that_move_A": [["Rh", 2.37], ["Rh", 0.92]], "Rh_at_the_top": {"height_A": 0.37, "neighbours_A": {"Rh": [2.41, 2.49, 2.55, 2.62, 2.63, 2.65]}, "next_atom_beyond_those_A": 3.05, "Voronoi_volume_A3": 16.4, "Bader_charge_e": 0.02}, "top_over_its_two_ends_eV": {"r²SCAN": [0.67, 0.76]}, "top_over_the_lowest_form_eV": {"r²SCAN": 0.76}}], "lowest_route_along_[1-10]": {"hops_in_a_repeat": 2, "repeat_A": {"[1-10]": 2.69, "[11-4]": 0.0}, "highest_hop": 2, "migration_barrier_eV": {"r²SCAN": 0.76, "PBEsol": 0.74, "RPBE": 0.68}}, "lowest_route_along_[11-4]": {"hops_in_a_repeat": 4, "repeat_A": {"[1-10]": 2.69, "[11-4]": 8.06}, "highest_hop": 2, "migration_barrier_eV": {"r²SCAN": 0.76, "PBEsol": 0.74, "RPBE": 0.68}}}, {"defect": "the Rh interstitial", "searched": {"PET-MAD": {"starts": 68, "forms": 4, "paths": 46}, "r²SCAN": {"forms": 3, "paths": 2, "further_tops_looked_at": 5}}, "forms": [{"form": "A", "Rh_atom_farthest_off_a_site": {"height_A": 0.35, "neighbours_A": {"Rh": [2.35, 2.36, 2.39, 2.44, 2.52, 2.52, 2.56, 2.57]}, "next_atom_beyond_those_A": 3.35, "Voronoi_volume_A3": 12.8, "from_the_nearest_Rh_site_A": 1.99, "Bader_charge_e": 0.02}, "host_atoms_well_off_their_sites": 1, "over_the_lowest_form_eV": {"r²SCAN": 0.0}}, {"form": "B", "Rh_atom_farthest_off_a_site": {"height_A": 0.11, "neighbours_A": {"Rh": [2.33, 2.42, 2.44, 2.53, 2.57, 2.6, 2.63, 2.64]}, "next_atom_beyond_those_A": 3.19, "Voronoi_volume_A3": 14.1, "from_the_nearest_Rh_site_A": 1.73, "Bader_charge_e": 0.02}, "host_atoms_well_off_their_sites": 2, "over_the_lowest_form_eV": {"r²SCAN": 1.0}}, {"form": "C", "Rh_atom_farthest_off_a_site": {"height_A": 0.08, "neighbours_A": {"Rh": [2.4, 2.45, 2.5, 2.57, 2.61, 2.63, 2.68, 2.72, 2.94, 3.03]}, "next_atom_beyond_those_A": 3.5, "Voronoi_volume_A3": 14.3, "from_the_nearest_Rh_site_A": 1.62, "Bader_charge_e": 0.01}, "host_atoms_well_off_their_sites": 3, "over_the_lowest_form_eV": {"r²SCAN": 1.24}}], "formation_energy_eV": {"r²SCAN": 1.99, "PBEsol": 2.18, "RPBE": 1.84}, "main_hops": [{"hop": 1, "between_forms": ["A", "A"], "atoms_that_move_A": [["Rh", 2.27], ["Rh", 1.98], ["Rh", 1.98]], "Rh_at_the_top": {"height_A": 1.33, "neighbours_A": {"Rh": [2.44, 2.44, 2.45, 2.52, 2.69, 2.7, 2.73, 2.74, 2.78]}, "next_atom_beyond_those_A": 3.24, "Voronoi_volume_A3": 14.3, "Bader_charge_e": 0.02}, "top_over_its_two_ends_eV": {"r²SCAN": [0.93, 0.93]}, "top_over_the_lowest_form_eV": {"r²SCAN": 0.93}}, {"hop": 2, "between_forms": ["A", "A"], "atoms_that_move_A": [["Rh", 2.4], ["Rh", 2.32], ["Rh", 2.07]], "Rh_at_the_top": {"height_A": 1.69, "neighbours_A": {"Rh": [2.4, 2.4, 2.45, 2.46, 2.61, 2.61, 2.66, 2.8, 2.9]}, "next_atom_beyond_those_A": 3.13, "Voronoi_volume_A3": 13.6, "Bader_charge_e": -0.0}, "top_over_its_two_ends_eV": {"r²SCAN": [1.16, 1.16]}, "top_over_the_lowest_form_eV": {"r²SCAN": 1.16}}], "lowest_route_along_[1-10]": {"hops_in_a_repeat": 1, "repeat_A": {"[1-10]": 5.38, "[11-4]": 0.0}, "highest_hop": 1, "migration_barrier_eV": {"r²SCAN": 0.93, "PBEsol": 0.98, "RPBE": 0.84}}, "lowest_route_along_[11-4]": {"hops_in_a_repeat": 2, "repeat_A": {"[1-10]": 2.69, "[11-4]": 8.06}, "highest_hop": 2, "migration_barrier_eV": {"r²SCAN": 1.16, "PBEsol": 1.22, "RPBE": 1.05}}}], "result": {"in the perfect crystal": {"carried_in_r²SCAN_by": "the Rh vacancy", "activation_energy_eV": {"r²SCAN": 3.7, "PBEsol": 4.07, "RPBE": 3.44}}, "along [1-10]": {"carried_in_r²SCAN_by": "the Rh vacancy", "activation_energy_eV": {"r²SCAN": 2.19, "PBEsol": 2.35, "RPBE": 1.99}}, "along [11-4]": {"carried_in_r²SCAN_by": "the Rh vacancy", "activation_energy_eV": {"r²SCAN": 2.19, "PBEsol": 2.35, "RPBE": 1.99}}, "easiest_direction_less_the_perfect_crystal_eV": {"r²SCAN": -1.51, "PBEsol": -1.72, "RPBE": -1.45}, "agreement": "The methods agree on the sign. In r²SCAN, PBEsol and RPBE the activation energy is lower along the boundary. They span 0.27 eV, or 16% of the largest.", "log10_rates": {"about": "The common logarithm of (kT/h) exp(−E/kT), per second, with that activation energy as E. The prefactor is assumed, and entropies and correlation are left out, so it may be off by a few powers of ten.", "at_100_C": {"easiest direction": {"r²SCAN": -16.7, "PBEsol": -18.8, "RPBE": -14.0, "spread": 4.8}, "perfect crystal": {"r²SCAN": -37.1, "PBEsol": -42.1, "RPBE": -33.6, "spread": 8.5}}, "at_400_C": {"easiest direction": {"r²SCAN": -3.2, "PBEsol": -4.4, "RPBE": -1.8, "spread": 2.6}, "perfect crystal": {"r²SCAN": -14.6, "PBEsol": -17.3, "RPBE": -12.6, "spread": 4.7}}}}, "structures": {"of": "the Rh vacancy, at the boundary, relaxed in r²SCAN", "cell_A": [[5.3749, 8.0623, 0.0], [-5.3749, 8.0623, 0.0], [0.0, 0.0, 24.6096]], "boundary_at_z_A": 12.3, "symbols": "Rh Rh Rh Rh Rh Rh Rh Rh Rh Rh Rh Rh Rh Rh Rh Rh Rh Rh Rh Rh Rh Rh Rh Rh Rh Rh Rh Rh Rh Rh Rh Rh Rh Rh Rh Rh Rh Rh Rh Rh Rh Rh Rh Rh Rh Rh Rh Rh Rh Rh Rh Rh Rh Rh Rh Rh Rh Rh Rh Rh Rh Rh Rh Rh Rh Rh Rh Rh Rh Rh Rh Rh Rh Rh Rh Rh Rh Rh Rh Rh Rh Rh Rh Rh Rh Rh Rh Rh Rh Rh Rh Rh Rh Rh Rh Rh Rh Rh Rh Rh Rh Rh Rh Rh Rh Rh Rh Rh Rh Rh Rh Rh Rh Rh Rh Rh Rh Rh Rh Rh Rh Rh Rh Rh Rh Rh Rh Rh Rh Rh Rh Rh Rh Rh Rh Rh Rh Rh Rh Rh Rh Rh Rh Rh Rh Rh Rh Rh Rh Rh Rh", "lowest_form_A": [[-2.02, 10.11, 0.55], [-0.67, 12.27, 1.1], [-2.02, 14.61, 1.68], [-0.67, 10.58, 22.92], [-2.02, 8.24, 23.51], [-0.67, 14.14, 24.06], [0.67, 2.05, 0.55], [2.02, 4.21, 1.1], [0.67, 6.54, 1.68], [2.02, 2.51, 22.92], [0.67, 0.18, 23.51], [2.02, 6.08, 24.06], [0.67, 10.11, 0.55], [2.02, 12.27, 1.1], [0.67, 14.61, 1.68], [2.02, 10.58, 22.92], [0.67, 8.24, 23.51], [2.02, 14.14, 24.06], [3.36, 10.11, 0.55], [4.7, 12.27, 1.1], [3.36, 14.61, 1.68], [4.7, 10.58, 22.92], [3.36, 8.24, 23.51], [4.7, 14.14, 24.06], [-0.67, 8.73, 2.37], [-2.02, 10.98, 3.02], [-0.67, 13.22, 3.63], [-2.02, 15.44, 4.25], [-0.67, 9.62, 4.91], [-2.02, 11.87, 5.54], [-0.67, 14.09, 6.17], [-2.02, 8.26, 6.8], [-0.67, 10.52, 7.42], [-2.02, 12.76, 8.08], [-0.67, 14.99, 8.76], [-2.02, 9.16, 9.3], [-0.67, 11.42, 9.95], [-2.02, 13.61, 10.63], [-2.02, 10.03, 11.76], [-0.68, 14.18, 12.76], [-2.01, 11.96, 13.36], [-0.68, 9.61, 13.98], [-2.02, 15.49, 14.65], [-0.67, 13.24, 15.27], [-2.02, 10.98, 15.9], [-0.67, 8.76, 16.54], [-2.02, 14.58, 17.19], [-0.68, 12.32, 17.8], [-2.02, 10.09, 18.44], [-0.67, 15.93, 19.08], [-2.02, 13.67, 19.69], [-0.67, 11.43, 20.35], [-2.02, 9.21, 20.99], [-0.67, 15.02, 21.59], [-2.02, 12.77, 22.24], [2.02, 0.66, 2.37], [0.67, 2.92, 3.02], [2.02, 5.16, 3.61], [0.67, 7.38, 4.25], [2.01, 1.56, 4.91], [0.67, 3.82, 5.52], [2.02, 6.04, 6.16], [0.66, 0.19, 6.8], [2.01, 2.45, 7.41], [0.67, 4.69, 8.07], [2.03, 6.92, 8.71], [0.65, 1.09, 9.31], [2.01, 3.34, 9.96], [0.67, 5.52, 10.63], [2.04, 7.88, 11.2], [0.6, 1.89, 11.76], [2.01, 6.04, 12.84], [0.67, 3.86, 13.36], [2.01, 1.55, 13.98], [0.67, 7.42, 14.66], [2.02, 5.16, 15.3], [0.67, 2.92, 15.91], [2.02, 0.69, 16.54], [0.67, 6.5, 17.19], [2.01, 4.25, 17.81], [0.67, 2.03, 18.45], [2.01, 7.87, 19.08], [0.67, 5.61, 19.7], [2.01, 3.37, 20.36], [0.67, 1.14, 20.99], [2.01, 6.96, 21.59], [0.67, 4.7, 22.24], [2.02, 8.73, 2.37], [0.67, 10.98, 3.02], [2.01, 13.22, 3.61], [0.67, 15.44, 4.25], [2.02, 9.62, 4.91], [0.68, 11.87, 5.54], [2.01, 14.1, 6.16], [0.67, 8.26, 6.8], [2.02, 10.51, 7.41], [0.68, 12.76, 8.08], [2.0, 14.98, 8.71], [0.68, 9.16, 9.3], [2.02, 11.41, 9.96], [0.67, 13.61, 10.63], [1.99, 15.95, 11.2], [0.67, 10.03, 11.76], [2.01, 14.1, 12.84], [0.66, 11.96, 13.36], [2.01, 9.61, 13.98], [0.67, 15.49, 14.64], [2.01, 13.23, 15.3], [0.67, 10.98, 15.9], [2.01, 8.76, 16.54], [0.67, 14.58, 17.19], [2.01, 12.31, 17.81], [0.67, 10.09, 18.44], [2.02, 15.93, 19.08], [0.67, 13.67, 19.69], [2.01, 11.43, 20.36], [0.67, 9.21, 20.99], [2.01, 15.02, 21.59], [0.67, 12.77, 22.24], [4.7, 8.72, 2.37], [3.36, 10.98, 3.02], [4.7, 13.22, 3.61], [3.36, 15.44, 4.25], [4.7, 9.62, 4.91], [3.36, 11.88, 5.52], [4.7, 14.1, 6.16], [3.36, 8.26, 6.8], [4.7, 10.51, 7.41], [3.36, 12.76, 8.07], [4.7, 14.98, 8.7], [3.38, 9.15, 9.31], [4.7, 11.4, 9.95], [3.36, 13.59, 10.63], [4.7, 15.94, 11.2], [3.43, 9.96, 11.76], [4.7, 14.09, 12.84], [3.35, 11.92, 13.36], [4.7, 9.61, 14.0], [3.36, 15.48, 14.66], [4.7, 13.21, 15.28], [3.35, 10.98, 15.91], [4.7, 8.75, 16.54], [3.36, 14.57, 17.19], [4.7, 12.31, 17.81], [3.36, 10.09, 18.45], [4.7, 15.93, 19.08], [3.36, 13.67, 19.7], [4.7, 11.43, 20.36], [3.36, 9.2, 20.99], [4.7, 15.02, 21.59], [3.36, 12.77, 22.24]], "top_of_the_easiest_route_A": [[-2.02, 10.11, 0.55], [-0.67, 12.27, 1.1], [-2.02, 14.61, 1.68], [-0.67, 10.58, 22.92], [-2.02, 8.24, 23.51], [-0.67, 14.14, 24.06], [0.67, 2.05, 0.55], [2.02, 4.21, 1.1], [0.67, 6.54, 1.68], [2.02, 2.51, 22.92], [0.67, 0.18, 23.51], [2.02, 6.08, 24.06], [0.67, 10.11, 0.55], [2.02, 12.27, 1.1], [0.67, 14.61, 1.68], [2.02, 10.58, 22.92], [0.67, 8.24, 23.51], [2.02, 14.14, 24.06], [3.36, 10.11, 0.55], [4.7, 12.27, 1.1], [3.36, 14.61, 1.68], [4.7, 10.58, 22.92], [3.36, 8.24, 23.51], [4.7, 14.14, 24.06], [-0.68, 8.72, 2.38], [-2.02, 10.97, 3.02], [-0.68, 13.21, 3.62], [-2.03, 15.43, 4.25], [-0.69, 9.6, 4.92], [-2.03, 11.86, 5.53], [-0.69, 14.07, 6.16], [-2.03, 8.23, 6.81], [-0.7, 10.48, 7.43], [-2.03, 12.72, 8.07], [-0.69, 14.94, 8.7], [-2.04, 9.11, 9.34], [-0.72, 11.33, 10.03], [-2.03, 13.58, 10.59], [-0.71, 15.9, 11.2], [-0.73, 14.03, 12.85], [-2.01, 11.68, 12.52], [-0.62, 9.73, 14.08], [-1.99, 15.5, 14.64], [-0.65, 13.25, 15.3], [-1.99, 11.06, 15.9], [-0.65, 8.79, 16.54], [-2.0, 14.59, 17.18], [-0.66, 12.34, 17.82], [-2.0, 10.12, 18.44], [-0.66, 15.96, 19.07], [-2.01, 13.69, 19.69], [-0.66, 11.45, 20.36], [-2.01, 9.22, 20.97], [-0.67, 15.03, 21.59], [-2.01, 12.77, 22.24], [2.01, 0.66, 2.37], [0.66, 2.91, 3.02], [2.01, 5.15, 3.62], [0.66, 7.36, 4.26], [2.0, 1.54, 4.91], [0.66, 3.79, 5.54], [2.0, 6.02, 6.17], [0.66, 0.17, 6.79], [2.0, 2.42, 7.42], [0.66, 4.65, 8.1], [1.98, 6.89, 8.71], [0.64, 1.09, 9.28], [2.01, 3.31, 10.03], [0.66, 5.52, 10.64], [1.98, 7.86, 11.2], [0.71, 1.88, 11.78], [2.06, 6.0, 12.84], [0.68, 3.92, 13.32], [2.07, 1.67, 13.98], [0.7, 7.46, 14.62], [2.04, 5.19, 15.28], [0.69, 2.97, 15.89], [2.03, 0.73, 16.51], [0.69, 6.54, 17.18], [2.03, 4.28, 17.81], [0.68, 2.06, 18.43], [2.03, 7.89, 19.08], [0.68, 5.64, 19.69], [2.02, 3.39, 20.36], [0.68, 1.16, 20.98], [2.02, 6.97, 21.59], [0.67, 4.71, 22.24], [2.01, 8.72, 2.37], [0.66, 10.97, 3.02], [2.01, 13.21, 3.61], [0.66, 15.42, 4.25], [2.0, 9.6, 4.91], [0.65, 11.85, 5.53], [2.0, 14.06, 6.16], [0.64, 8.23, 6.81], [1.99, 10.48, 7.42], [0.64, 12.7, 8.09], [2.0, 14.92, 8.66], [0.61, 9.12, 9.33], [2.0, 11.36, 9.97], [0.65, 13.5, 10.65], [1.88, 15.8, 11.06], [0.67, 9.95, 11.79], [2.01, 14.11, 12.85], [0.68, 11.95, 13.37], [2.05, 9.66, 14.01], [0.69, 15.52, 14.63], [2.04, 13.26, 15.3], [0.71, 11.04, 15.93], [2.04, 8.79, 16.53], [0.69, 14.6, 17.18], [2.04, 12.36, 17.82], [0.69, 10.12, 18.45], [2.02, 15.95, 19.06], [0.68, 13.7, 19.7], [2.02, 11.45, 20.36], [0.68, 9.22, 20.99], [2.02, 15.03, 21.59], [0.68, 12.78, 22.24], [4.7, 8.72, 2.37], [3.35, 10.97, 3.02], [4.69, 13.21, 3.63], [3.35, 15.42, 4.26], [4.69, 9.6, 4.91], [3.34, 11.85, 5.53], [4.69, 14.06, 6.18], [3.34, 8.24, 6.8], [4.68, 10.49, 7.41], [3.34, 12.71, 8.08], [4.68, 14.95, 8.76], [3.33, 9.13, 9.31], [4.7, 11.38, 9.96], [3.33, 13.56, 10.64], [3.64, 17.19, 11.93], [3.38, 10.0, 11.78], [4.71, 14.27, 12.73], [3.39, 12.0, 13.33], [4.74, 9.66, 14.0], [3.38, 15.55, 14.6], [4.73, 13.28, 15.24], [3.39, 11.03, 15.9], [4.72, 8.79, 16.53], [3.38, 14.62, 17.17], [4.72, 12.36, 17.79], [3.38, 10.12, 18.44], [4.72, 15.95, 19.06], [3.37, 13.7, 19.69], [4.71, 11.45, 20.35], [3.37, 9.22, 20.99], [4.71, 15.03, 21.59], [3.36, 12.78, 22.24]]}, "run_times": ["search for forms and paths on the learned potential PET-MAD, 2 runs (151 to 153 atoms): 360 to 1,144 s each on 16 vCPUs (AMD EPYC).", "r²SCAN relaxations of forms, paths and saddles in the DFT code, 19 runs (107 to 153 atoms): 227 to 3,723 s each on 8 vCPUs (AMD EPYC, Intel Xeon).", "search for forms and paths on the learned potential PET-MAD, 11 runs (107 to 153 atoms): 2 to 1,868 s each on 8 vCPUs (AMD EPYC, Intel Xeon).", "r²SCAN single point, with a search for lower electronic states, in the DFT code, 12 runs (151 to 153 atoms): 1,159 to 2,823 s each on 16 vCPUs (AMD EPYC, AMD EPYC 9755, Intel Xeon, Intel Xeon 6975P-C).", "PBEsol stresses of the perfect crystal, for its lattice, in the DFT code (1 atoms): 6 s on 16 vCPUs (AMD EPYC).", "PBEsol single point, with a search for lower electronic states, in the DFT code, 5 runs (151 to 153 atoms): 458 to 1,205 s each on 16 vCPUs (AMD EPYC, Intel Xeon).", "RPBE stresses of the perfect crystal, for its lattice, in the DFT code (1 atoms): 5 s on 16 vCPUs (AMD EPYC).", "RPBE single point, with a search for lower electronic states, in the DFT code, 5 runs (151 to 153 atoms): 458 to 745 s each on 16 vCPUs (Intel Xeon).", "r²SCAN single point, with a search for lower electronic states, in the DFT code, 5 runs (107 to 152 atoms): 33 to 58 s each on one H200.", "PBEsol single point, with a search for lower electronic states, in the DFT code (152 atoms): 22 s on one H200.", "RPBE single point, with a search for lower electronic states, in the DFT code (152 atoms): 24 s on one H200.", "PBEsol single point, with a search for lower electronic states, in the DFT code, 5 runs (107 to 109 atoms): 139 to 403 s each on 8 vCPUs (AMD EPYC).", "RPBE single point, with a search for lower electronic states, in the DFT code, 5 runs (107 to 109 atoms): 245 to 458 s each on 8 vCPUs (AMD EPYC).", "r²SCAN single point, with a search for lower electronic states, in the DFT code, 2 runs (109 atoms): 35 to 36 s each on one H100."]}